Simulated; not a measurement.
{"property": "how strain changes a point defect's energies", "host": "wurtzite GaN", "formula": "GaN", "defect": "Al on a site of Ga paired with an interstitial N", "symbol": "Al_Ga–N_i", "method": "Plane-wave PAW DFT, in a supercell of 300 sites with one k-point at Γ, Gaussian smearing of 0.01 eV and no symmetry, at 0 K and without vibrations, dispersion or spin–orbit coupling. Each charge starts from its own lowest site, structure and spin, which a search of many sites, rebonded shapes and random moves had found in r²SCAN and HSE06, without strain and with an older build. HSE06 relaxed the atoms to 0.005 eV/Å without strain, and to 0.01 at each strain of the series. DD-r²SCAN and r²SCAN each moved the atoms again, without strain. Each method has its own lattice and elastic constants, and its cutoff's middle is 510 eV in HSE06, 570 eV in DD-r²SCAN and 570 eV in r²SCAN. DD-r²SCAN is a dielectric-dependent global hybrid on r²SCAN, whose 18.4% of exact exchange is the inverse of r²SCAN's optical permittivity. G₀W₀ gives only the slope of the host's gap, on r²SCAN's orbitals and lattice and among 6×6×2 k-points, and warned that its gap or screening isn't converged. Each relaxed cell was searched for lower electronic states, with an open shell's net spin held. A strained one starts from the unstrained structure and magnetic order, so another form may come lower under strain. Dipoles come from the stress less the perfect supercell's, averaged over the defect's own symmetry. Charged formation energies have Kumagai and Oba's correction, with r²SCAN's static permittivity and its slope in the strain. Their dipoles take the band edge's own slope, in place of the program's estimated offset.", "known_error": "Against measurements, and as a share of their mean size, HSE06 missed the volumes of 12 dopants in Si, Ge, GaAs and diamond by 20% on average, the pressure shifts of 16 levels in Si, Ge, GaAs and InP by 19%, and the traceless dipoles of 6 defects in Si and diamond by 26%, with every clear sign right. Most of those levels' shifts are largely the band's own. No other host was checked, and so no oxide or nitride.", "definitions": "Strain and stress are positive in tension. The conventional cell's a lies along x and its b in the plane of x and y, and tensors are listed as xx, yy, zz, yz, xz and xy. The elastic dipole is minus the formation energy's slope in the strain, with the atoms' chemical potentials fixed. The relaxation volume is that energy's slope in the pressure, where 1 Å³ is 6.24 meV/GPa. It's the crystal's change of volume at a fixed number of sites. An atom's listed neighbours are only its nearest, and may leave out bonds that are over about a tenth longer. A charged defect's values depend on where its electrons go, and have the Fermi level tied to the valence band's top unless they name the conduction band. Where a strain splits either edge, dipoles and slopes take its mean, while the series takes the highest valence state and the lowest conduction one. Under biaxial strain the crystal is a film on the named plane with a free face, and under uniaxial stress a bar along the named direction with free sides, both by linear elasticity. Slopes are for the printed orientation under each equivalent plane or direction. The series takes at each sign the one that lowers the energy most, as if the defect could turn. Each charge is oriented and turned by itself, so the difference of two charges' printed slopes needn't be a level's. The values hold only for the printed form and its copies under the host's symmetry. Any form on an unlike site or along an unlike bond (basal instead of along c, or the reverse) wasn't strained, though it can lie close in energy and have slopes of the other sign.", "notes": ["By the search it can also take the charge +2 and +3, at which it wasn't strained.", "At a biaxial strain of +2% in HSE06, the charge 0 may have changed its form, as an atom moved 0.39 Å and its energy is 35 meV lower than the stresses account for."], "host_crystal": {"space_group": "P6_3mc", "a_b_c_Å": {"HSE06": [3.185, 3.185, 5.178], "DD-r²SCAN": [3.171, 3.171, 5.157], "r²SCAN": [3.184, 3.184, 5.184]}, "volume_per_atom_Å3": {"HSE06": 11.37, "DD-r²SCAN": 11.23, "r²SCAN": 11.38}, "bulk_modulus_GPa": {"HSE06": 199, "DD-r²SCAN": 209, "r²SCAN": 196}, "elastic_constants_in_HSE06_GPa": {"C11": 368, "C12": 134, "C13": 96, "C33": 402, "C44": 101, "C66": 117}, "band_gap_eV": {"HSE06": 3.22, "DD-r²SCAN": 3.81, "r²SCAN": 2.37}, "gap_under_pressure_meV_per_GPa": {"HSE06": 38.6, "DD-r²SCAN": 37.6, "r²SCAN": 35.7, "G₀W₀": 46.2}, "dipole_to_add_per_unit_charge_for_the_conduction_band_in_HSE06_eV": [5.9, 5.9, 11.2, 0.0, 0.0, 0.0]}, "states": [{"charge": 1, "net_spin_μB": 2, "structure_in_HSE06": {"point_group_within_0.04_Å": "m", "in_words": "One Al has 4 N at 1.85 to 1.91 Å, and lies 0.35 Å from a site of Ga, which in the perfect crystal has 4 neighbours at a mean 1.95 Å. One N has 1 N at 1.26 Å and 2 Ga at 1.96 Å, and lies 0.61 Å from a site of N, which in the perfect crystal has 4 neighbours at a mean 1.95 Å. One N has 1 N at 1.26 Å, 1 Al at 1.91 Å and 1 Ga at 1.98 Å, and lies 0.65 Å from a site of N, which in the perfect crystal has 4 neighbours at a mean 1.95 Å. The host's other largest moves are Ga by 0.33 Å and Ga by 0.33 Å. The largest moments, in μB, are 0.73 on N and 0.73 on N.", "nearest_atoms_Å": ["Al 0.06 -0.04 -1.49", "N -0.47 0.27 1.13", "N 0.41 -0.23 0.37", "N 1.63 -0.94 -1.89", "N -0.01 1.80 -1.80", "N -1.57 -0.89 -1.80", "Ga -0.07 2.14 1.57", "Ga -1.89 -1.01 1.57", "Ga 1.83 -1.06 1.46"]}, "Bader_charges_and_volumes_in_HSE06": "Al +2.48 e and 3.7 Å³; N -0.69 e and 10.6 Å³; N -0.79 e and 11.3 Å³; the perfect host's Ga +1.69 e and 9.1 Å³; the perfect host's N -1.69 e and 13.7 Å³", "elastic_dipole_eV": {"HSE06": [16.1, 13.0, 11.3, 1.8, -3.2, -2.7], "DD-r²SCAN": [16.8, 13.6, 11.7, 1.9, -3.2, -2.8], "r²SCAN": [16.4, 13.2, 11.2, 1.8, -3.1, -2.7]}, "relaxation_volume_Å3": {"HSE06": 10.8, "DD-r²SCAN": 10.8, "r²SCAN": 11.1}, "relaxation_volume_with_the_Fermi_level_at_the_conduction_band_Å3": {"HSE06": 17.0, "DD-r²SCAN": 16.8, "r²SCAN": 16.8}, "slopes_of_the_formation_energy": {"meV_per_%_of_biaxial_strain": {"(0 0 1)": {"HSE06": -237, "DD-r²SCAN": -247, "r²SCAN": -243}}, "meV_per_%_of_strain_under_uniaxial_stress": {"[1 0 0], [0 1 0]": {"HSE06": -101, "DD-r²SCAN": -104, "r²SCAN": -103}, "[1 1 0]": {"HSE06": -39, "DD-r²SCAN": -40, "r²SCAN": -40}}}}, {"charge": 0, "net_spin_μB": 1, "structure_in_HSE06": {"point_group_within_0.04_Å": "1", "in_words": "One Al has 4 N at 1.85 to 1.92 Å and 1 N at 2.15 Å, and lies 0.17 Å from a site of Ga, which in the perfect crystal has 4 neighbours at a mean 1.95 Å. One N has 1 N at 1.35 Å and 2 Ga at 1.89 to 1.95 Å, and lies 0.70 Å from a site of N, which in the perfect crystal has 4 neighbours at a mean 1.95 Å. One N has 1 N at 1.35 Å, 1 Al at 1.85 Å and 1 Ga at 1.86 Å, and lies 0.74 Å from a site of N, which in the perfect crystal has 4 neighbours at a mean 1.95 Å. The largest moments, in μB, are 0.49 on N and 0.25 on N.", "nearest_atoms_Å": ["Al 0.03 -0.05 -1.26", "N -0.64 0.23 0.77", "N 0.61 -0.18 0.49", "Ga 1.81 -1.13 1.55", "N -0.02 1.75 -1.77", "Ga -1.81 -1.02 1.57", "N -1.56 -0.98 -1.75", "N 1.58 -1.02 -1.84", "Ga -0.12 1.95 1.52"]}, "Bader_charges_and_volumes_in_HSE06": "Al +2.50 e and 3.7 Å³; N -1.05 e and 11.1 Å³; N -1.00 e and 11.4 Å³", "elastic_dipole_eV": {"HSE06": [13.0, 9.9, 10.1, 0.2, -2.2, -4.3], "DD-r²SCAN": [13.6, 10.1, 10.2, 0.1, -1.8, -4.3], "r²SCAN": [13.1, 9.8, 9.9, 0.1, -1.9, -4.3]}, "relaxation_volume_Å3": {"HSE06": 8.8, "DD-r²SCAN": 8.7, "r²SCAN": 8.9}, "slopes_of_the_formation_energy": {"meV_per_%_of_biaxial_strain": {"(0 0 1)": {"HSE06": -180, "DD-r²SCAN": -188, "r²SCAN": -182}}, "meV_per_%_of_strain_under_uniaxial_stress": {"[1 0 0]": {"HSE06": -82, "DD-r²SCAN": -87, "r²SCAN": -83}, "[1 1 0]": {"HSE06": -1, "DD-r²SCAN": -2, "r²SCAN": -1}, "[0 1 0]": {"HSE06": -100, "DD-r²SCAN": -101, "r²SCAN": -100}}}}, {"charge": -1, "net_spin_μB": 0, "structure_in_HSE06": {"point_group_within_0.1_Å": "1", "in_words": "One Al has 5 N at 1.85 to 1.97 Å, and lies on a site of Ga, which in the perfect crystal has 4 neighbours at a mean 1.95 Å. One N has 1 N at 1.47 Å, 2 Ga at 1.87 to 1.88 Å and 1 Al at 1.97 Å, and lies 0.59 Å from a site of N, which in the perfect crystal has 4 neighbours at a mean 1.95 Å. One N lies between the sites, with 1 N at 1.47 Å, 1 Ga at 1.80 Å, 1 Al at 1.85 Å and 1 Ga at 2.12 Å. The host's other largest moves are Ga by 0.36 Å and Ga by 0.35 Å.", "nearest_atoms_Å": ["N -0.21 -0.71 -0.64", "N -0.79 0.14 0.40", "Al 1.00 0.57 0.24", "Ga -2.48 0.76 0.35", "Ga -0.55 -2.37 0.17", "Ga -0.58 -0.40 -2.46", "N 0.99 2.37 -0.43", "N 1.10 0.60 2.17", "N 2.59 -0.32 -0.40", "Ga -0.65 -0.29 2.46"]}, "Bader_charges_and_volumes_in_HSE06": "Al +2.50 e and 3.6 Å³; N -1.28 e and 11.7 Å³; N -1.32 e and 11.2 Å³", "elastic_dipole_eV": {"HSE06": [14.9, 12.4, 7.4, 2.8, -1.4, -4.0], "DD-r²SCAN": [15.4, 12.7, 7.8, 2.8, -1.4, -4.3], "r²SCAN": [14.7, 12.0, 7.4, 2.7, -1.4, -4.1]}, "relaxation_volume_Å3": {"HSE06": 9.3, "DD-r²SCAN": 9.2, "r²SCAN": 9.3}, "relaxation_volume_with_the_Fermi_level_at_the_conduction_band_Å3": {"HSE06": 3.1, "DD-r²SCAN": 3.1, "r²SCAN": 3.6}, "slopes_of_the_formation_energy": {"meV_per_%_of_biaxial_strain": {"(0 0 1)": {"HSE06": -237, "DD-r²SCAN": -244, "r²SCAN": -233}}, "meV_per_%_of_strain_under_uniaxial_stress": {"[1 0 0]": {"HSE06": -97, "DD-r²SCAN": -100, "r²SCAN": -96}, "[1 1 0]": {"HSE06": -26, "DD-r²SCAN": -24, "r²SCAN": -23}, "[0 1 0]": {"HSE06": -118, "DD-r²SCAN": -122, "r²SCAN": -116}}}}], "levels": [{"transition": "(+1/0)", "above_the_valence_band_eV": {"HSE06": 1.92, "DD-r²SCAN": 2.18, "r²SCAN": 1.39}, "growth_of_its_distance_from_the_valence_band_meV_per_GPa": {"HSE06": -12, "DD-r²SCAN": -13, "r²SCAN": -14}, "growth_of_its_distance_from_the_conduction_band_meV_per_GPa": {"HSE06": 51, "DD-r²SCAN": 51, "r²SCAN": 49}}, {"transition": "(0/-1)", "above_the_valence_band_eV": {"HSE06": 2.4, "DD-r²SCAN": 2.67, "r²SCAN": 1.85}, "growth_of_its_distance_from_the_valence_band_meV_per_GPa": {"HSE06": 3, "DD-r²SCAN": 3, "r²SCAN": 2}, "growth_of_its_distance_from_the_conduction_band_meV_per_GPa": {"HSE06": 36, "DD-r²SCAN": 35, "r²SCAN": 33}}], "agreement_of_the_methods": "Each of the defect's volumes and slopes has 3 methods. Of the 18 that aren't close to zero, they agree on every sign, and their range is a median 4% of the largest size. They agree on the order of the charges' volumes.", "series_in_HSE06": {"hydrostatic_pressure": {"volume_change_%": [-1.5, 0.0, 1.5], "pressure_GPa": [3.09, 0.0, -2.88], "band_gap_eV": [3.341, 3.225, 3.11], "charge_+1": {"change_in_formation_energy_meV": [204, 0, -198], "the_same_at_the_conduction_band_meV": [320, 0, -313], "mean_distance_from_Al_to_its_4_nearest_N_Å": [1.864, 1.873, 1.881], "mean_distance_from_N_to_its_1_nearest_N_Å": [1.255, 1.256, 1.257]}, "charge_0": {"change_in_formation_energy_meV": [165, 0, -164], "mean_distance_from_Al_to_its_4_nearest_N_Å": [1.882, 1.886, 1.891], "mean_distance_from_N_to_its_1_nearest_N_Å": [1.353, 1.35, 1.349]}, "charge_-1": {"change_in_formation_energy_meV": [175, 0, -172], "mean_distance_from_Al_to_its_5_nearest_N_Å": [1.912, 1.921, 1.931], "mean_distance_from_N_to_its_1_nearest_N_Å": [1.462, 1.465, 1.468]}, "(+1/0)_above_the_valence_band_eV": [1.883, 1.922, 1.956], "(0/-1)_above_the_valence_band_eV": [2.407, 2.398, 2.39]}, "biaxial_strain_on_(0 0 1)": {"strain_%": [-2.0, -1.0, 0.0, 1.0, 2.0], "stress_GPa": [-9.77, -4.71, 0.0, 4.37, 8.4], "volume_change_per_unit_strain": 1.52, "band_gap_eV": [3.321, 3.282, 3.225, 3.094, 2.944], "rise_of_the_valence_top_beyond_its_mean_slope_meV": [15, 4, 0, 62, 137], "charge_+1": {"change_in_formation_energy_meV": [479, 239, 0, -176, -340], "the_same_at_the_conduction_band_meV": [575, 296, 0, -307, -620], "mean_distance_from_Al_to_its_4_nearest_N_Å": [1.847, 1.86, 1.873, 1.885, 1.898], "mean_distance_from_N_to_its_1_nearest_N_Å": [1.254, 1.255, 1.256, 1.257, 1.258]}, "charge_0": {"change_in_formation_energy_meV": [349, 178, 0, -183, -411], "mean_distance_from_Al_to_its_4_nearest_N_Å": [1.859, 1.873, 1.886, 1.896, 1.893], "mean_distance_from_N_to_its_1_nearest_N_Å": [1.342, 1.347, 1.35, 1.351, 1.336]}, "charge_-1": {"change_in_formation_energy_meV": [450, 232, 0, -300, -612], "mean_distance_from_Al_to_its_5_nearest_N_Å": [1.903, 1.912, 1.921, 1.931, 1.941], "mean_distance_from_N_to_its_1_nearest_N_Å": [1.47, 1.466, 1.465, 1.465, 1.466]}, "(+1/0)_above_the_valence_band_eV": [1.792, 1.861, 1.922, 1.915, 1.85], "(0/-1)_above_the_valence_band_eV": [2.498, 2.452, 2.398, 2.28, 2.197]}, "uniaxial_stress_along_[1 0 0]_unless_another_is_named": {"strain_%": [-1.0, 0.0, 1.0], "stress_GPa": [-3.15, 0.0, 3.02], "volume_change_per_unit_strain": 0.52, "band_gap_eV": [3.206, 3.225, 3.166], "rise_of_the_valence_top_beyond_its_mean_slope_meV": [39, 0, 36], "charge_+1": {"direction": ["[1 1 0]", null, "[1 0 0]"], "change_in_formation_energy_meV": [76, 0, -67], "the_same_at_the_conduction_band_meV": [57, 0, -126], "mean_distance_from_Al_to_its_4_nearest_N_Å": [1.869, 1.873, 1.878], "mean_distance_from_N_to_its_1_nearest_N_Å": [1.255, 1.256, 1.256]}, "charge_0": {"direction": ["[1 1 0]", null, "[0 1 0]"], "change_in_formation_energy_meV": [-1, 0, -104], "mean_distance_from_Al_to_its_4_nearest_N_Å": [1.882, 1.886, 1.887], "mean_distance_from_N_to_its_1_nearest_N_Å": [1.348, 1.35, 1.347]}, "charge_-1": {"direction": ["[1 1 0]", null, "[0 1 0]"], "change_in_formation_energy_meV": [-17, 0, -155], "mean_distance_from_Al_to_its_5_nearest_N_Å": [1.917, 1.921, 1.925], "mean_distance_from_N_to_its_1_nearest_N_Å": [1.466, 1.465, 1.464]}, "(+1/0)_above_the_valence_band_eV": [1.845, 1.922, 1.885], "(0/-1)_above_the_valence_band_eV": [2.382, 2.398, 2.347]}}, "run_times": ["HSE06 relaxation and search for lower states of the perfect supercell, in the DFT code (300 atoms): 44 s on one H100.", "HSE06 relaxation and search for lower states, in the DFT code, 4 runs (301 atoms): 48 to 81 s each on one H100.", "HSE06 relaxations and searches for lower states under strain of the perfect supercell, in the DFT code, 5 runs (300 atoms): 83 to 145 s each on one H200.", "HSE06 relaxations and searches for lower states under strain, in the DFT code, 3 runs (301 atoms): 279 to 428 s each on one H100.", "DD-r²SCAN relaxation and search for lower states of the perfect supercell, in the DFT code (300 atoms): 58 s on one H200.", "DD-r²SCAN relaxation and search for lower states, in the DFT code, 3 runs (301 atoms): 62 to 80 s each on one H100.", "r²SCAN relaxation and search for lower states of the perfect supercell, in the DFT code (300 atoms): 103 s on 32 vCPUs (AMD EPYC).", "r²SCAN relaxation and search for lower states, in the DFT code, 3 runs (301 atoms): 138 to 318 s each on 32 vCPUs (AMD EPYC, AMD EPYC 9755)."]}